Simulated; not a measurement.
{"property": "structure and energy of a dislocation's core", "host": "ZnO", "host_structure": "wurtzite", "dislocation": "threading edge (a-type) dislocation", "burgers_vector": "1/3⟨11-20⟩, 3.24 Å long", "line": "[0001]", "glide_plane": "{1-100}", "form": "another bonding, which relaxed from the start 'open 10 ring' (rings as seen along the line)", "series": "The threading edge (a-type) dislocation by host and by form, and the dislocations of ZnO.", "cell": "A periodic cell of 340 atoms, 5.2 Å long along the line, has two straight dislocations of opposite sign. Each lies 18 Å from the nearest other, and the cell was strained to cancel its mean stress, except along the line.", "method": "Plane-wave PAW DFT, at 0 K, with no vibrations or spin–orbit coupling. Every run has a cutoff of 330 eV (the middle of its fade, and below the program's default for many elements) and Gaussian smearing of 0.01 eV. r²SCAN relaxed the structures, at its own lattice. The values in HSE06 and a dielectric-dependent r²SCAN hybrid (23.0% exact exchange, which is 1/ε∞ in r²SCAN) are single points on those. Each supercell's energy follows the DFT code's search for lower electronic states, magnetic ones included. Forces are under 0.005 eV/Å on a 1×1×2 k-mesh that is shifted by a quarter step. The final energies and bands are on Γ-centred meshes, of 1×1×8 in r²SCAN, and 1×1×4 in HSE06 and the dielectric-dependent r²SCAN hybrid.", "search": "Classical potentials, fitted to other crystals of this sort or to this one, relaxed 2296 starts from elasticity, some after heating. DFT relaxed 4 of their low or well-known forms. The learned potential PET-MAD then relaxed 320 random leaps from the lowest, and DFT relaxed 2 of its other forms. Only neutral, stoichiometric cells of this period were tried.", "definition": "Energies are for each Å of one dislocation, as the mean of the two. The excess is over the same atoms in the perfect crystal, and depends on this cell. The core's energy is that less the array's anisotropic elastic energy, such that a lone dipole of width d along x has 2 E_core + 2 K ln(d/b). So it depends on the choice of b as the core's radius. The excess volume is the cell's over the crystal's for the same atoms, at the crystal's length along the line. It includes the change that would cancel the relaxation's leftover stress, by linear elasticity. Forms are compared by the core's energy, with r²SCAN's elastic energies in every method.", "known_errors": "This kind of calculation missed its check against measurements. Only 4 of 11 HSE06 level depths were within a factor of 1.5 (median error 61%), and those of partials in CdTe, ZnSe and GaN, which charge each other in these cells, were 680–850% too deep. r²SCAN matched 9 of 11 imaged forms, no better than guessing, missing AlN's edge and GaN's mixed core. Two spacings in CdTe were 1% and 11% too wide. Energies and bond lengths are unchecked. For the lowest forms of 12 partials and Lomer dislocations, a cell with 1.8 times the atoms changed the core's energy by 0.005 eV/Å (2%) on average, and the array's HSE06 gap by 0.05 eV (5%). Split and metallic cores can change several times as much. In 19 random cases, twice as many leaps from another seed found a lower form twice, by up to 0.015 eV/Å (4%), and once missed the first search's, by 0.07 eV/Å (12%). In 58 tests of r²SCAN, PBEsol and RPBE on small cells, these settings gave forces within 0.5% of those at 600 eV with the default cores.", "excess_energy_eV_per_ang": {"r²SCAN": 1.172, "HSE06": 1.234, "dielectric-dependent r²SCAN hybrid": 1.277}, "agreement": "They span 0.105 eV/Å, or 9% of their mean size.", "in_r²SCAN": {"core_energy_eV_per_ang": 0.587, "elastic_energy_eV_per_ang": 0.585, "prefactor_K_eV_per_ang": 0.344, "excess_volume_ang3_per_ang": 1.3, "crystal": {"lattice_ang": {"a": 3.235, "c": 5.211}, "stiffness_GPa": {"C11": 211, "C12": 129, "C13": 113, "C33": 221, "C44": 38}}}, "forms": {"energy_over_r²SCAN's_lowest_form_eV_per_ang": {"8 ring (rings as seen along the line)": {"r²SCAN": 0.0, "HSE06": 0.0, "dielectric-dependent r²SCAN hybrid": 0.0}, "another bonding, which relaxed from the start 'open 10 ring' (rings as seen along the line)": {"r²SCAN": 0.049, "HSE06": 0.014, "dielectric-dependent r²SCAN hybrid": 0.048}}, "agreement": "No method puts another form more than 0.005 eV/Å below r²SCAN's lowest.", "starts_that_gave_no_form_of_their_own": {"5/7 ring": "It became like the form: another bonding, which relaxed from the start 'open 10 ring' (rings as seen along the line).", "4 ring": "It became like the form: 8 ring (rings as seen along the line)."}}, "Kohn_Sham_levels": {"about": "In eV above the perfect crystal's valence edge, as the potential at the atoms farthest from the cores places it, and at the mesh's k-points. They include the shifts from the array's strain. Where has_gap is false, bands overlap or are partly filled. bands has up to four filled and four empty ones that reach into the gap (in a magnetic cell each is one spin's), each as its lowest and highest level, its filling, and at its end nearest mid-gap its shares within 2.3 bonds of each core (where an even spread gives 0.08).", "r²SCAN": {"crystal's_gap": 1.26, "highest_filled_level": 0.28, "lowest_empty_level": 1.19, "has_gap": true}, "HSE06": {"crystal's_gap": 2.54, "highest_filled_level": 0.36, "lowest_empty_level": 2.46, "has_gap": true, "bands": [[-0.24, 0.14, 1.0, 0.07, 0.07], [0.34, 0.36, 1.0, 0.35, 0.53], [0.34, 0.36, 1.0, 0.53, 0.36], [2.46, 4.75, 0.0, 0.1, 0.1]]}, "dielectric-dependent r²SCAN hybrid": {"crystal's_gap": 3.36, "highest_filled_level": 0.35, "lowest_empty_level": 3.27, "has_gap": true}}, "structure_in_r²SCAN": {"about": "z is along the line, and y normal to {1-100}. The atoms nearest to a core are given as element, x, y and z in Å from its middle, and Löwdin charge in e (less the cell's mean). Atoms count as bonded within 1.2 times the crystal's bond, and like ones that share no unlike neighbour within 1.22 times their covalent radii's sum and 1.4 bonds (1.5 if both lack a neighbour).", "cell_ang": [[27.54, 0.0, 0.0], [1.53, 28.07, 0.0], [0.0, 0.0, 5.21]], "one of the two cores": {"period_ang": 5.21, "in_5.21_ang_of_line": {"rings_of_3_4_5_or_7_atoms": {"5": 1, "7": 4}, "atoms_without_their_four_usual_neighbours": {"O bonded to 3 Zn": 2, "Zn bonded to 3 O and 1 Zn": 2}}, "shortest_and_longest_bonds_ang": {"Zn–O": [1.84, 2.06], "Zn–Zn": [2.94, 2.94]}, "least_and_greatest_bond_angle_deg": [86, 130], "least_and_greatest_Voronoi_volume_percent_over_the_crystal's": [-7.3, 17.7], "atoms": ["O -1.31 -0.14 4.51 -1.35", "O 1.40 -0.12 4.50 -1.35", "Zn -1.43 -0.21 2.67 1.31", "Zn 1.50 -0.19 2.66 1.31", "Zn -1.41 -1.90 5.16 1.37", "Zn 1.47 -1.88 5.16 1.37", "O -1.42 -1.93 1.90 -1.36", "O 1.47 -1.91 1.90 -1.36", "Zn -2.40 1.24 5.19 1.36", "O -2.41 1.25 1.95 -1.35", "Zn 2.46 1.28 5.19 1.36", "O 2.47 1.28 1.95 -1.35", "Zn 0.04 -3.04 2.58 1.37", "O 0.04 -3.04 4.52 -1.37", "Zn -1.83 3.04 2.61 1.35", "O -1.83 3.07 4.62 -1.34", "Zn 1.89 3.07 2.61 1.35", "O 1.89 3.11 4.61 -1.34", "O 0.02 3.69 2.02 -1.34", "Zn 0.03 3.72 0.01 1.35"]}}, "run_times": ["r²SCAN relaxations of a clean dipole's atoms and cell, in the DFT code, 5 runs (340 atoms): 532 to 708 s each on 16 vCPUs (AMD EPYC).", "r²SCAN single point of a clean dipole, with a search for lower electronic states, in the DFT code (340 atoms): 26 s on one H200.", "HSE06 single point of a clean dipole, with a search for lower electronic states, in the DFT code (340 atoms): 46 s on one H200.", "dielectric-dependent r²SCAN hybrid single point of a clean dipole, with a search for lower electronic states, in the DFT code (340 atoms): 62 s on one H100.", "a search for other forms of the cores, with the learned potential PET-MAD, 2 runs (340 atoms): 567 to 627 s each on 16 vCPUs (AMD EPYC).", "r²SCAN single point of the perfect supercell, with a search for lower electronic states, in the DFT code (360 atoms): 21 s on one H200.", "HSE06 single point of the perfect supercell, with a search for lower electronic states, in the DFT code (360 atoms): 36 s on one H200.", "dielectric-dependent r²SCAN hybrid single point of the perfect supercell, with a search for lower electronic states, in the DFT code (360 atoms): 54 s on one H200."]}